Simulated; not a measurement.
{"series": "Adsorption of Si(nPr)Cl3 on metals with adsorbed O", "what_changes": "the metal, with its usual cover of O", "about": "These values are gathered from the members' own records, and the series may have further members that aren't given here. A pair of members is compared in the methods that have both. The methods disagree on it if two put it in opposite orders, each by more than any stated margin, and it's otherwise too close to tell if one is within that margin. Signs are counted likewise. A percentage is null where the mean size is within the margin. Agreement between methods doesn't show that they're right.", "quantities": [{"quantity": "adsorption energy, in eV", "methods_and_checks": ["Plane-wave PAW DFT, with one adsorbate in a periodic slab's cell. A learned potential proposed the poses, r²SCAN+rVV10 relaxed the best, and the other functionals took its lowest structure, which they relaxed again on metals and left as it was elsewhere, so another form may be lower in them. Each value is for the lowest structure found in which the adsorbate stays whole, counted from the clean slab and the free adsorbate, and is negative for binding. A member that reacted in every start, or in effect in its lowest structure, is missing. Reactions weren't searched for and no barrier was calculated, so a member with no remark on a lower product may be only metastable too. Members can also differ in their cell, as each one's coverage shows, and unlike surfaces in their slab's thickness and in how fully they're ended."], "members": [{"member": "Mo(110), with half a layer of O in threefold hollows (2×1)", "note": "0.9 per nm²; Cl partly bonded to the surface's Mo at 3.14 Å; the search also met a lower product of a reaction, at -2.31 eV in r²SCAN+rVV10; its class is unchecked against measurements", "r²SCAN+rVV10": -0.84, "rev-vdW-DF2": -0.7, "vdW-DF2": -0.66}, {"member": "Ru(0001), with a quarter layer of O in hcp hollows (2×2)", "note": "1.0 per nm²; Cl bonded to the surface's Ru at 2.62 Å; the search also met a lower product of a reaction, at -2.88 eV in r²SCAN+rVV10; its class is unchecked against measurements", "r²SCAN+rVV10": -1.17, "rev-vdW-DF2": -0.92, "vdW-DF2": -0.7}, {"member": "W(110), with half a layer of O in threefold hollows (2×1)", "note": "0.9 per nm²; Cl partly bonded to the surface's W at 3.32 Å; the search also met a lower product of a reaction, at -1.91 eV in r²SCAN+rVV10; its class is unchecked against measurements; its own record has a doubt", "r²SCAN+rVV10": -0.79, "rev-vdW-DF2": -0.65, "vdW-DF2": -0.63}], "agreement": {"margin": 0.05, "all methods": {"on_each_member's_sign": {"agree": 3, "disagree": 0}, "on_each_pair's_order": {"agree": 1, "disagree": 0, "too_close_to_tell": 2}}, "rev-vdW-DF2 against r²SCAN+rVV10": {"on_each_member's_sign": {"agree": 3, "disagree": 0}, "on_each_pair's_order": {"agree": 2, "disagree": 0, "too_close_to_tell": 1}, "mean_difference": 0.177, "mean_absolute_difference_as_percent_of_the_mean_size": 18.9, "mean_absolute_difference_in_changes_between_members_as_percent_of_their_mean_size": 28.9}, "vdW-DF2 against r²SCAN+rVV10": {"on_each_member's_sign": {"agree": 3, "disagree": 0}, "on_each_pair's_order": {"agree": 1, "disagree": 0, "too_close_to_tell": 2}, "mean_difference": 0.27, "mean_absolute_difference_as_percent_of_the_mean_size": 28.9, "mean_absolute_difference_in_changes_between_members_as_percent_of_their_mean_size": 81.6}}}]}